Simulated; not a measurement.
{"formula": "RaHfAs2", "space_group": "R-3m", "property": "Bader charges", "method": {"name": "r²SCAN+rVV10, with Bader's analysis of the density", "program": "our DFT code", "known_error": "In our tests on over 100 crystals, our DFT code's and VASP's mean charges of an element differed by 0.01 e in the median, and by about 0.3 e at most, in perchlorates, where our DFT code's match a calculation with all the electrons."}, "notes": ["A Bader charge is not an oxidation state: in a salt it's usually smaller, and in an alloy it also counts how the atoms share the space.", "Our own script averages the atoms' charges, and gives any maximum of the density on a bond between two like atoms of a non-metal or metalloid to those atoms.", "Electrons between the atoms, as in an electride, count as an atom's unless the density has a maximum there.", "The values leave out spin–orbit coupling.", "The remaining notes are on the crystal's structure and ground state.", "Nearly all the compounds of Ra from which the hull is built are copies of like elements' compounds, so a missing competing phase is likelier than usual."], "structure": {"cell": {"a": 4.093, "c": 22.644}, "sites": [["Ra", "3a", 0, 0, 0], ["Hf", "3b", 0, 0, 0.5], ["As", "6c", 0, 0, 0.2302]], "relaxed_in": "r²SCAN+rVV10", "starting_structure": "a guess, made by putting other elements into another crystal's structure, with its cell estimated from like compounds, by learned potentials and a fit to DFT's volumes"}, "values": {"mean_charges_e": {"Ra": 1.28, "Hf": 1.87, "As": -1.58}, "mean_basin_volumes_Å3": {"Ra": 30.4, "Hf": 15.1, "As": 32.0}}, "ground_state": {"method": "r²SCAN+rVV10", "program": "our DFT code", "energy_above_hull_meV_per_atom": 24, "magnetic_order": "none"}, "run_times": {"this_property": ["Our DFT code, r²SCAN+rVV10 single point with Bader charges (4 atoms, 2,048 k-points): 45 s on 4 vCPUs (Intel Xeon)."]}}